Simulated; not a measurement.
{"material": "Fm-3m CeO₂(110) on Immm Sr₂PdO₃(001)", "family": "junctions of semiconductors and insulators", "design": {"substrate": "Sr2PdO3", "film": "CeO2", "fit": 1}, "method": "One abrupt interface between two stoichiometric slabs in vacuum, at 0 K, with the film strained to the substrate. Indices are on the axes of each space group's standard setting. Each crystal was relaxed beforehand in r²SCAN+rVV10 in VASP. The learned potential PET-MAD ranked its faces and endings, and with D3 chose the arrangement, and but for magnetic metals and some other magnets set the film's thinning and inner displacements and each slab's far face, which DFT holds as they are. r²SCAN+rVV10 in our DFT code (PAW, 480 eV, dipole correction) relaxed up to 6 Å on each side of the interface, and the same atoms of each slab alone, for up to three pairs of endings. The values are those of the pair with the highest work of separation less the cost of its two cuts, which is the potential's less what the bare slabs gain in DFT. Band edges are those of the unstrained bulk crystals in HSE06, plus any spin–orbit shift from r²SCAN in VASP, lined up by the atoms' potentials in each slab's middle, and followed to the interface along any field there.", "check_against_measurements": {"summary": "The valence offsets were compared with published measurements on 103 pairs, whatever face was measured, and the conduction offsets on 40, many of them derived from measured gaps. They were 0.91 and 0.93 eV off (root mean square). Half of the valence offsets were within 0.38 eV, but 19 missed by over 1 eV, and the worst by 3.9 eV. Sorted afterwards, those with a face that is said to be made neutral by a partly filled plane, or with a warning of a field, did no better than predicting no change, and those with a gap of over 6 eV were about 1.2 eV off. The work and the dipole are unchecked. About a fifth of the library was added after this comparison: most of its magnets, ordered alloys and semimetals, every crystal of over 24 atoms, and those with Pr, Nd or a noble gas.", "properties": {"valence offset": {"bar": "missed, with a mean error in a change of 0.92 eV, against a bar of 0.35 and 1.76 for predicting no change", "least_change_taken_as_resolved": "0.95 eV"}, "conduction offset": {"bar": "missed, with a mean error in a change of 0.70 eV, against a bar of 0.35 and 1.42 for predicting no change", "least_change_taken_as_resolved": "0.95 eV"}}}, "known_limit": "Our DFT code often warns that a k-mesh, which is shifted off Γ, lacks the crystal's symmetry. For 107 bulk crystals with that warning, the HSE06 gaps were within 0.1 eV of VASP's. Its effect on the slabs is untested.", "warnings": ["Nothing tests how far the two crystals would react in time, or whether this interface could be grown. Other faces, endings or oxygen contents can give very different values."], "substrate": {"formula": "Sr2PdO3", "space_group": "Immm", "lattice_lengths_A": [3.518, 3.992, 12.779], "face": "(001)", "cells_in_the_ending": 1, "outer_planes_before_relaxing": "SrO, PdO at 2.0 Å", "on_the_relaxed_bare_face": "each element's outermost atom lies at a depth of 0.0 Å for O, 0.2 Å for Sr and 2.0 Å for Pd", "hse06_gap_eV": 2.03, "r2scan_rvv10_gap_without_spin_orbit_coupling_eV": 0.57, "spin_orbit_coupling_included": true, "bare_ionisation_energy_eV": 3.9, "bare_electron_affinity_eV": 1.87}, "film": {"formula": "CeO2", "space_group": "Fm-3m", "lattice_lengths_A": [5.422, 5.422, 5.422], "face": "(110)", "cells_in_the_ending": 1, "outer_planes_before_relaxing": "CeO₂, CeO₂ at 1.9 Å", "on_the_relaxed_bare_face": "each element's outermost atom lies at a depth of 0.0 Å for O and 0.1 Å for Ce", "note": "The lattice lengths are the unstrained crystal's, and the bare levels the strained film's.", "hse06_gap_eV": 3.48, "r2scan_rvv10_gap_without_spin_orbit_coupling_eV": 2.23, "spin_orbit_coupling_included": true, "bare_ionisation_energy_eV": 5.98, "bare_electron_affinity_eV": 2.5}, "fit": "2 cells of CeO₂(110) on 3 of Sr₂PdO₃(001), with [1-10] along [010], in 42.1 Å² and 132 atoms; the film is strained by +4.1% and −2.7% in the plane and −1.3% along its normal", "values": {"valence_offset_eV": -0.84, "conduction_offset_eV": 0.6, "work_of_separation_J_per_m2": 1.8, "shortest_distance_across_A": 2.34, "interface_dipole_eV": 1.24, "alignment": "straddling (type I), with the lower conduction edge in Sr₂PdO₃ and the higher valence edge in Sr₂PdO₃"}, "standard_errors": {}, "definitions": {"valence_offset_eV": "The film's valence edge less the substrate's.", "conduction_offset_eV": "The film's conduction edge less the substrate's.", "work_of_separation_J_per_m2": "The energy to part the interface into two relaxed slabs, with the film still strained.", "shortest_distance_across_A": "The shortest distance between an atom of the substrate and one of the film.", "interface_dipole_eV": "How far joining raises the film's levels against the substrate's, from where a common vacuum level puts them."}, "search": ["the learned potential PET-MAD, with D3's dispersion, relaxed 32 placings, and has a work of separation of 1.90 J/m² for this one", "Sr₂PdO₃ ends, before relaxing and in one cell of its face, in SrO, PdO at 2.0 Å", "CeO₂ ends, before relaxing and in one cell of its face, in CeO₂, CeO₂ at 1.9 Å"], "other_endings": [], "bonding": "shortest distance across 2.34 Å (Ce–O, the film's atom first); contacts within 1.17 times their covalent radii and 0.7 Å of both atoms' shortest: Ce–O 4.7 per nm² at 2.34–2.35 Å, O–Sr 9.5 per nm² at 2.48–2.53 Å", "structure": {"cell_A": [[0.0, 3.992, 0.0], [-10.555, 0.0, 0.0], [0.0, 0.0, 56.0]], "symbols": "O Sr Pd O Sr O O Sr Pd O Sr O O Sr Pd O Sr O O Sr Pd O Sr O O Sr Pd O Sr O O Sr Pd O Sr O O Sr Pd O Sr O O Sr Pd O Sr O O Sr Pd O Sr O O Sr Pd O Sr O O Sr Pd O Sr O O Sr Pd O Sr O Ce O O Ce O O Ce O O Ce O O Ce O O Ce O O Ce O O Ce O O Ce O O Ce O O Ce O O Ce O O Ce O O Ce O O Ce O O Ce O O Ce O O Ce O O Ce O O Ce O O", "substrate_atoms": 72, "positions_from_the_learned_potential_A": [[-5.28, 2.0, 6.82], [-3.52, 3.99, 6.96], [-5.28, 1.99, 8.86], [-5.28, 3.99, 8.78], [-7.04, 3.99, 10.72], [-5.28, 1.99, 10.91], [-7.04, 3.99, 13.19], [-5.28, 2.0, 13.36], [-7.04, 3.99, 15.24], [-7.04, 2.0, 15.24], [-5.28, 2.0, 17.11], [-7.04, 3.99, 17.28], [-5.28, 2.0, 19.58], [-3.52, 0.0, 19.75], [-5.28, 2.0, 21.62], [-5.28, 3.99, 21.62], [-7.04, 3.99, 23.5], [-5.28, 2.0, 23.67], [-7.04, 0.0, 26.03], [-5.27, 2.0, 26.23], [-7.12, 0.0, 28.08], [-6.92, 2.0, 28.15], [-5.26, 2.0, 30.17], [-3.34, 0.0, 30.15], [-1.76, 2.0, 6.82], [-0.0, 3.99, 6.96], [-1.76, 1.99, 8.86], [-1.77, 3.99, 8.78], [-3.52, 3.99, 10.72], [-1.76, 1.99, 10.91], [-3.52, 3.99, 13.19], [-1.76, 2.0, 13.36], [-3.52, 3.99, 15.24], [-3.52, 2.0, 15.24], [-1.76, 2.0, 17.11], [-3.52, 3.99, 17.28], [-1.76, 2.0, 19.58], [-0.0, 0.0, 19.75], [-1.76, 2.0, 21.62], [-1.76, 3.99, 21.62], [-3.52, 3.99, 23.5], [-1.76, 2.0, 23.67], [-3.52, 0.0, 26.02], [-1.78, 2.0, 26.1], [-3.42, 0.0, 28.07], [-3.62, 2.0, 28.15], [-1.62, 2.0, 29.78], [-0.01, 0.0, 29.9], [-8.79, 2.0, 6.82], [-7.04, 3.99, 6.96], [-8.79, 1.99, 8.86], [-8.8, 3.99, 8.78], [-0.0, 3.99, 10.72], [-8.79, 1.99, 10.91], [0.0, 3.99, 13.19], [-8.8, 2.0, 13.36], [0.0, 3.99, 15.24], [0.0, 2.0, 15.24], [-8.8, 2.0, 17.11], [0.0, 3.99, 17.28], [-8.8, 2.0, 19.58], [-7.04, 0.0, 19.75], [-8.8, 2.0, 21.62], [-8.8, 3.99, 21.62], [-10.56, 3.99, 23.5], [-8.8, 2.0, 23.67], [-0.01, 0.0, 25.87], [-8.76, 2.0, 26.1], [-0.04, 0.0, 27.9], [-10.51, 2.0, 27.84], [-8.93, 2.0, 29.79], [-7.2, 0.0, 30.16], [-5.25, 2.0, 49.07], [-3.99, 3.98, 49.18], [-6.5, 0.01, 49.18], [-7.89, 0.0, 47.47], [-6.57, 2.0, 47.36], [-3.93, 1.99, 47.36], [-5.25, 2.0, 45.42], [-3.94, 3.99, 45.46], [-6.56, 0.0, 45.46], [-7.89, 0.0, 43.58], [-6.57, 2.0, 43.59], [-3.92, 2.0, 43.58], [-5.25, 2.0, 41.69], [-3.94, 0.0, 41.69], [-6.56, 0.0, 41.69], [-7.89, 0.0, 39.8], [-6.57, 2.0, 39.8], [-3.92, 2.0, 39.8], [-5.25, 2.0, 37.91], [-3.94, 0.0, 37.91], [-6.56, 0.0, 37.91], [-7.91, 0.0, 36.06], [-6.59, 2.0, 36.05], [-3.91, 2.0, 36.05], [-5.25, 2.0, 34.14], [-3.95, 0.0, 34.18], [-6.55, 0.0, 34.19], [-7.82, 0.0, 32.38], [-6.57, 2.0, 32.33], [-3.94, 2.0, 32.33], [-10.53, 2.0, 49.07], [-9.27, 3.98, 49.18], [-1.22, 0.01, 49.18], [-2.61, 0.0, 47.47], [-1.29, 2.0, 47.36], [-9.21, 1.99, 47.36], [-10.53, 2.0, 45.42], [-9.22, 3.99, 45.46], [-1.28, 0.0, 45.46], [-2.61, 0.0, 43.58], [-1.3, 2.0, 43.59], [-9.2, 2.0, 43.58], [-10.53, 2.0, 41.69], [-9.21, 0.0, 41.69], [-1.28, 0.0, 41.69], [-2.61, 0.0, 39.8], [-1.3, 2.0, 39.8], [-9.2, 2.0, 39.8], [-10.53, 2.0, 37.91], [-9.21, 0.0, 37.91], [-1.28, 0.0, 37.91], [-2.59, 0.01, 36.06], [-1.3, 2.0, 36.02], [-9.21, 2.0, 36.02], [-10.53, 2.0, 34.01], [-9.21, 0.0, 34.13], [-1.29, 0.0, 34.13], [-2.68, 3.99, 32.38], [-1.39, 2.0, 32.25], [-9.12, 2.0, 32.25]], "relaxed_positions_A": [[-5.28, 2.0, 6.82], [-3.52, 3.99, 6.96], [-5.28, 1.99, 8.86], [-5.28, 3.99, 8.78], [-7.04, 3.99, 10.72], [-5.28, 1.99, 10.91], [-7.04, 3.99, 13.19], [-5.28, 2.0, 13.36], [-7.04, 3.99, 15.24], [-7.04, 2.0, 15.24], [-5.28, 2.0, 17.11], [-7.04, 3.99, 17.28], [-5.28, 2.0, 19.58], [-3.52, 0.0, 19.75], [-5.28, 2.0, 21.62], [-5.28, 3.99, 21.62], [-7.04, 3.99, 23.5], [-5.28, 2.0, 23.67], [-7.04, 0.0, 26.02], [-5.27, 2.0, 26.21], [-7.12, 0.0, 28.08], [-6.91, 2.0, 28.13], [-5.26, 2.0, 30.19], [-3.34, 0.0, 30.15], [-1.76, 2.0, 6.82], [-0.0, 3.99, 6.96], [-1.76, 1.99, 8.86], [-1.77, 3.99, 8.78], [-3.52, 3.99, 10.72], [-1.76, 1.99, 10.91], [-3.52, 3.99, 13.19], [-1.76, 2.0, 13.36], [-3.52, 3.99, 15.24], [-3.52, 2.0, 15.24], [-1.76, 2.0, 17.11], [-3.52, 3.99, 17.28], [-1.76, 2.0, 19.58], [0.0, 0.0, 19.75], [-1.76, 2.0, 21.62], [-1.76, 3.99, 21.62], [-3.52, 3.99, 23.5], [-1.76, 2.0, 23.67], [-3.51, 0.0, 26.02], [-1.77, 2.0, 26.1], [-3.42, 0.0, 28.07], [-3.63, 2.0, 28.12], [-1.62, 2.0, 29.79], [0.0, 0.0, 29.89], [-8.79, 2.0, 6.82], [-7.04, 3.99, 6.96], [-8.79, 1.99, 8.86], [-8.8, 3.99, 8.78], [-0.0, 3.99, 10.72], [-8.79, 1.99, 10.91], [0.0, 3.99, 13.19], [-8.8, 2.0, 13.36], [0.0, 3.99, 15.24], [0.0, 2.0, 15.24], [-8.8, 2.0, 17.11], [0.0, 3.99, 17.28], [-8.8, 2.0, 19.58], [-7.04, 0.0, 19.75], [-8.8, 2.0, 21.62], [-8.8, 3.99, 21.62], [-10.56, 3.99, 23.5], [-8.8, 2.0, 23.67], [0.0, 0.0, 25.86], [-8.77, 2.0, 26.1], [0.0, 0.0, 27.89], [-10.55, 2.0, 27.86], [-8.92, 2.0, 29.79], [-7.2, 0.0, 30.15], [-5.25, 2.0, 49.12], [-3.99, 3.98, 49.23], [-6.5, 0.01, 49.23], [-7.89, 0.0, 47.52], [-6.57, 2.0, 47.41], [-3.94, 1.99, 47.41], [-5.25, 2.0, 45.47], [-3.94, 3.99, 45.51], [-6.56, 0.0, 45.51], [-7.89, 0.0, 43.63], [-6.58, 2.0, 43.64], [-3.92, 2.0, 43.63], [-5.25, 2.0, 41.74], [-3.94, 0.0, 41.74], [-6.56, 0.0, 41.74], [-7.89, 0.0, 39.85], [-6.58, 2.0, 39.85], [-3.92, 2.0, 39.85], [-5.25, 2.0, 37.96], [-3.94, 0.0, 37.96], [-6.56, 0.0, 37.96], [-7.91, 0.0, 36.09], [-6.59, 2.0, 36.08], [-3.92, 2.0, 36.08], [-5.25, 2.0, 34.18], [-3.95, 0.0, 34.21], [-6.56, 0.0, 34.21], [-7.83, 0.0, 32.41], [-6.58, 2.0, 32.34], [-3.94, 2.0, 32.33], [-10.53, 2.0, 49.12], [-9.27, 3.98, 49.23], [-1.22, 0.01, 49.23], [-2.61, 0.0, 47.52], [-1.29, 2.0, 47.41], [-9.21, 1.99, 47.41], [-10.53, 2.0, 45.47], [-9.22, 3.99, 45.51], [-1.28, 0.0, 45.51], [-2.61, 0.0, 43.63], [-1.3, 2.0, 43.64], [-9.2, 2.0, 43.63], [-10.53, 2.0, 41.74], [-9.22, 0.0, 41.74], [-1.29, 0.0, 41.74], [-2.61, 0.0, 39.85], [-1.3, 2.0, 39.85], [-9.2, 2.0, 39.85], [-10.53, 2.0, 37.96], [-9.22, 0.0, 37.96], [-1.29, 0.0, 37.96], [-2.59, 0.0, 36.09], [-1.3, 2.0, 36.06], [-9.21, 2.0, 36.06], [-10.53, 2.0, 34.06], [-9.22, 0.0, 34.16], [-1.29, 0.0, 34.16], [-2.68, 3.99, 32.41], [-1.39, 2.0, 32.26], [-9.12, 2.0, 32.26]], "largest_force_eV_per_A": 0.079}, "run_times": ["structure search with the learned potential PET-MAD and D3 (132 atoms): 168 s on 16 vCPUs (AMD EPYC).", "r²SCAN+rVV10 potentials and edges of a bulk crystal in our DFT code (6 atoms): 5 s on 16 vCPUs (AMD EPYC).", "HSE06 band edges of a bulk crystal in our DFT code (6 atoms): 12 s on 16 vCPUs (AMD EPYC).", "r²SCAN+rVV10 potentials and edges of a bulk crystal in our DFT code (3 atoms): 14 s on 16 vCPUs (AMD EPYC).", "HSE06 band edges of a bulk crystal in our DFT code (3 atoms): 74 s on 16 vCPUs (AMD EPYC).", "r²SCAN+rVV10 relaxation of a slab in our DFT code, 3 runs (60 to 132 atoms): 1,151 to 11,252 s each on 16 vCPUs (Intel Xeon).", "r²SCAN+rVV10 single point of a slab in our DFT code, 2 runs (60 to 132 atoms): 275 to 3,387 s each on 16 vCPUs (Intel Xeon).", "r²SCAN+rVV10 relaxation of a slab in our DFT code (72 atoms): 132 s on 16 vCPUs (Intel Xeon).", "r²SCAN+rVV10 single point of a slab in our DFT code (72 atoms): 91 s on 16 vCPUs (Intel Xeon)."]}